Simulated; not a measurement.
{"formula": "Ti2SiSb3", "space_group": "P-4m2", "property": "Bader charges", "method": {"name": "r²SCAN, with Bader's analysis of the density", "program": "our DFT code", "known_error": "In our tests on over 100 crystals, our DFT code's and VASP's mean charges of an element differed by 0.01 e in the median, and by about 0.3 e at most, in perchlorates, where our DFT code's match a calculation with all the electrons."}, "notes": ["Sites are numbered by element in the order of the structure's list, and are given only where an element's atoms differ by 0.05 e or more.", "A Bader charge is not an oxidation state: in a salt it's usually smaller, and in an alloy it also counts how the atoms share the space.", "Our own script averages the atoms' charges, and gives any maximum of the density on a bond between two like atoms of a non-metal or metalloid to those atoms.", "Electrons between the atoms, as in an electride, count as an atom's unless the density has a maximum there.", "The values leave out spin–orbit coupling."], "values": {"mean_charges_e": {"Ti": 1.27, "Si": -0.52, "Sb": -0.67}, "charges_of_unlike_sites_e": {"Sb1": -0.56, "Sb2": -0.73}, "mean_basin_volumes_Å3": {"Ti": 11.2, "Si": 18.6, "Sb": 26.0}}, "structure": {"cell": {"a": 3.799, "c": 8.248}, "sites": [["Ti", "2g", 0, 0.5, 0.2509], ["Si", "1a", 0, 0, 0], ["Sb", "1b", 0.5, 0.5, 0], ["Sb", "2g", 0, 0.5, 0.6143]], "relaxed_in": "r²SCAN", "starting_structure": "a guess, made by putting other elements into a structure that a learned potential had relaxed, and scaling its cell"}, "ground_state": {"method": "r²SCAN", "program": "our DFT code", "energy_above_hull_meV_per_atom": 84, "magnetic_order": "none"}, "run_times": {"this_property": ["Our DFT code, r²SCAN single point with Bader charges (6 atoms, 726 k-points): 19 s on 4 vCPUs (AMD EPYC)."]}}